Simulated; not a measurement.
{"property": "ideal shear strength", "host": "HfC", "host_structure": "rock-salt", "load": "shear on (1 1 0) along [1 -1 0]", "series": ["Ideal strengths of rock-salt HfC", "The ideal strength of rock-salt crystals in shear on (1 1 0) along [1 -1 0]"], "definition": "The crystal's (1 1 0) planes, whose normal is z, are sheared evenly towards [1 -1 0], which is x, with its atoms and the other five stresses relaxed. The ideal strength is the first peak of the true stress against the engineering strain, along a path that keeps the cell's periodicity and the symmetry that the load leaves. It is an upper bound for a crystal with no defects, and real ones usually fail far below it.", "method": "r²SCAN, PBEsol and RPBE each relaxed the crystal and followed its own path, in VASP 6.6.1 (a patched build), in a cell of 2 atoms with 5,832 k-points and Methfessel–Paxton smearing of 0.2 eV. All values are from plane waves to 600 eV and the PAW datasets Hf_sv_GW and C_GW_new. Stresses were corrected for the basis's Pulay stress. An optimiser of ours relaxed whatever the load's symmetry leaves free, until what was left should change the stress by about 1% or 0.02 GPa, though a point, even the peak, can be some 6% high where the crystal is about to give way. The highest point was then nudged, within that symmetry, and relaxed again more tightly. A fall of under 2% or 0.12 GPa isn't counted as a peak. The peak is the highest calculated point, so its strain can be off by half a step, and its stress can be about 2% low. The runs had no spin, and at the highest stress a start from parallel moments found no lower state. r²SCAN's path was tested near its highest stress, and further back if it was unstable there. The test took the phonons by finite displacements (Phonopy), at the 16 wavevectors of a supercell of 32 atoms with 192 k-points, and long waves in every direction from the elastic constants under that stress. It misses instabilities at other wavevectors, and any that has healed by that strain. Wavevectors are in the conventional cell's reciprocal vectors. A long wave's stiffness isn't given where a phonon at Γ is imaginary. There is no spin–orbit coupling, zero-point motion or temperature.", "known_errors": "On the cases calculated so far, the main method missed its check against published measurements, most of them taken from abstracts or at second hand: a crystal's lowest limit in shear differed from the stress at an indenter's first pop-in by 38% (1.9 GPa) at the median of 22 crystals, and was the higher in 12, and the order was right in 83% of the pairs whose measurements differ by over 30%. In a sample of cases, a finer k-mesh with less smearing moved most peaks by under 1%, but several metals' by up to 7%. Where a curve pauses, the mesh can also decide whether that pause counts as the first peak, and so change the value severalfold. Single points in a second code, our DFT code, on the same structures gave most peak stresses within 2%, and all over 1 GPa within 6%. A metal's first slope is less certain than its peak. ", "peak_stress_GPa": {"r2SCAN": 33.1, "PBEsol": 34.6, "RPBE": 28.9}, "agreement": "The methods span 5.7 GPa, or 18% of their mean size.", "strain_at_the_peak_percent": {"r2SCAN": 28.0, "PBEsol": 28.0, "RPBE": 28.0}, "how_the_path_ends": {"r2SCAN, PBEsol and RPBE": "The stress passes through a smooth peak."}, "earlier_instability": "In r²SCAN the path becomes unstable at about 10.7% strain and 20.4 GPa, which is 62% of its highest stress, by a soft phonon at q = (0, 0, 1). Beyond that the crystal would leave this path. It may fail there, or turn into a less symmetric form that carries more, which wasn't followed.", "peak_stress_over_modulus_under_this_load_r2SCAN": 0.156, "unstrained_crystal": {"space_group": "Fm-3m (225)", "conventional_cell_to_which_the_indices_refer": {"r2SCAN": {"a_ang": 4.641}, "PBEsol": {"a_ang": 4.613}, "RPBE": {"a_ang": 4.681}}, "modulus_under_this_load_from_the_elastic_constants_r2SCAN_GPa": 211, "the_same_from_a_parabola_through_the_path's_first_three_points_r2SCAN_GPa": 213, "structure_r2SCAN": {"cell_ang": [[-1.641, -2.32, 1.641], [1.641, -2.32, 1.641], [0.0, 0.0, 3.282]], "atoms_ang": ["Hf 0.000 0.000 0.000", "C 0.000 -2.320 3.282"]}}, "path_r2SCAN": {"columns": ["strain_percent", "stress_GPa", "energy_meV_per_atom", "volume_change_percent", "strain_along_z_percent", "the_Hf–C_bond_that_stretches_most_ang"], "rows": ["0.0 | 0.0 | 0.0 | 0.0 | 0.0 | 2.32", "1.4 | 2.95 | 1.6 | 0.0 | 0.0 | 2.337", "3.5 | 7.29 | 10.0 | 0.2 | 0.1 | 2.364", "7.0 | 14.1 | 39.3 | 0.7 | 0.6 | 2.412", "10.5 | 20.2 | 86.0 | 1.6 | 1.3 | 2.466", "14.0 | 25.1 | 147.5 | 2.8 | 2.3 | 2.525", "17.5 | 28.8 | 220.4 | 4.3 | 3.5 | 2.588", "21.0 | 31.3 | 301.3 | 6.1 | 5.0 | 2.653", "24.5 | 32.6 | 387.4 | 8.0 | 6.7 | 2.721", "28.0 | 33.1 | 476.3 | 10.0 | 8.6 | 2.788", "31.5 | 32.2 | 564.1 | 12.2 | 10.6 | 2.859"]}, "tests_of_stability_r2SCAN": {"columns": ["strain_percent", "lowest_phonon", "stiffness_of_the_softest_long_wave_GPa"], "rows": ["7.0 | 3.08 THz at q = (0, 0, 1) | 165.2", "10.5 | 0.73 THz at q = (0, 0, 1) | 142.4", "14.0 | 3.35i THz at q = (0, 0, 1) | 113.8", "24.5 | 6.90i THz at q = (0, 0, 1) | –"]}, "path_PBEsol_strain_percent_and_stress_GPa": "0.0 0.0; 1.4 3.08; 3.5 7.64; 7.0 14.8; 10.5 21.3; 14.0 26.5; 17.5 30.4; 21.0 33.0; 24.5 34.3; 28.0 34.6; 31.5 33.5", "path_RPBE_strain_percent_and_stress_GPa": "0.0 0.0; 1.4 2.66; 3.5 6.57; 7.0 12.7; 10.5 18.1; 14.0 22.4; 17.5 25.6; 21.0 27.7; 24.5 28.7; 28.0 28.9; 31.5 27.9", "at_the_highest_stress_r2SCAN": {"space_group": "C2/m (12)", "stresses_xx_yy_zz_yz_xz_xy_GPa_tension_positive": [-0.03, 0.02, -0.03, 0.0, 33.1, 0.0], "bonds_in_the_cell_with_their_lengths_unstrained_and_here_ang": ["2 Hf–C: 2.32 to 2.79", "2 Hf–C: 2.32 to 2.29", "2 Hf–C: 2.32 to 2.16"], "structure": {"cell_ang": [[-1.226, -2.289, 1.781], [2.145, -2.289, 1.781], [0.919, 0.0, 3.562]], "atoms_ang": ["Hf 0.000 0.000 0.000", "C 0.919 -2.289 3.562"]}}, "run_times": ["r²SCAN relaxation of the crystal, in VASP (2 atoms): 259 s on 16 vCPUs (AMD EPYC).", "r²SCAN relaxations along the path, in VASP (2 atoms): 1,444 s on 16 vCPUs (Intel Xeon).", "r²SCAN single point at the peak, and a trial of moments, in VASP (2 atoms): 292 s on 16 vCPUs (Intel Xeon).", "r²SCAN phonons and stiffness of the unstrained crystal, in VASP (32 atoms): 1,386 s on 32 vCPUs (AMD EPYC).", "r²SCAN phonons and stiffness of the strained crystal, in VASP, 4 runs (32 atoms): 4,250 to 8,680 s each on 32 vCPUs (AMD EPYC).", "PBEsol relaxation of the crystal, in VASP (2 atoms): 28 s on 16 vCPUs (Intel Xeon).", "PBEsol relaxations along the path, in VASP (2 atoms): 693 s on 16 vCPUs (Intel Xeon).", "RPBE relaxation of the crystal, in VASP (2 atoms): 29 s on 16 vCPUs (AMD EPYC).", "RPBE relaxations along the path, in VASP (2 atoms): 598 s on 16 vCPUs (Intel Xeon)."]}